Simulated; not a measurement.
{"material": "R-3m BaTiF₆(01-12) on I-42d CdSnAs₂(110)", "family": "junctions of semiconductors and insulators", "design": {"substrate": "CdSnAs2", "film": "BaTiF6", "fit": 1}, "method": "One abrupt interface between two stoichiometric slabs in vacuum, at 0 K, with the film strained to the substrate. Indices are on the axes of each space group's standard setting. Each crystal was relaxed beforehand in r²SCAN+rVV10 in VASP. The learned potential PET-MAD ranked its faces and endings, and with D3 chose the arrangement, and but for magnetic metals and some other magnets set the film's thinning and inner displacements and each slab's far face, which DFT holds as they are. r²SCAN+rVV10 in our DFT code (PAW, 480 eV, dipole correction) relaxed up to 6 Å on each side of the interface, and the same atoms of each slab alone, for up to three pairs of endings. The values are those of the pair with the highest work of separation less the cost of its two cuts, which is the potential's less what the bare slabs gain in DFT. Band edges are those of the unstrained bulk crystals in HSE06, plus any spin–orbit shift from r²SCAN in VASP, lined up by the atoms' potentials in each slab's middle, and followed to the interface along any field there.", "check_against_measurements": {"summary": "The valence offsets were compared with published measurements on 103 pairs, whatever face was measured, and the conduction offsets on 40, many of them derived from measured gaps. They were 0.91 and 0.93 eV off (root mean square). Half of the valence offsets were within 0.38 eV, but 19 missed by over 1 eV, and the worst by 3.9 eV. Sorted afterwards, those with a face that is said to be made neutral by a partly filled plane, or with a warning of a field, did no better than predicting no change, and those with a gap of over 6 eV were about 1.2 eV off. The work and the dipole are unchecked. About a fifth of the library was added after this comparison: most of its magnets, ordered alloys and semimetals, every crystal of over 24 atoms, and those with Pr, Nd or a noble gas.", "properties": {"valence offset": {"bar": "missed, with a mean error in a change of 0.92 eV, against a bar of 0.35 and 1.76 for predicting no change", "least_change_taken_as_resolved": "0.95 eV"}, "conduction offset": {"bar": "missed, with a mean error in a change of 0.70 eV, against a bar of 0.35 and 1.42 for predicting no change", "least_change_taken_as_resolved": "0.95 eV"}}}, "known_limit": "Our DFT code often warns that a k-mesh, which is shifted off Γ, lacks the crystal's symmetry. For 107 bulk crystals with that warning, the HSE06 gaps were within 0.1 eV of VASP's. Its effect on the slabs is untested.", "warnings": ["Nothing tests how far the two crystals would react in time, or whether this interface could be grown. Other faces, endings or oxygen contents can give very different values."], "caution": "Some of these results are doubtful; see the notes after them.", "substrate": {"formula": "CdSnAs2", "space_group": "I-42d", "lattice_lengths_A": [6.121, 6.121, 11.989], "face": "(110)", "cells_in_the_ending": 1, "outer_planes_before_relaxing": "CdSnAs₂, CdSnAs₂ at 2.2 Å", "on_the_relaxed_bare_face": "each element's outermost atom lies at a depth of 0.0 Å for As, 0.9 Å for Cd and 0.9 Å for Sn", "hse06_gap_eV": 0.19, "r2scan_rvv10_gap_without_spin_orbit_coupling_eV": 0.05, "spin_orbit_coupling_included": true, "bare_ionisation_energy_eV": 5.1, "bare_electron_affinity_eV": 4.91}, "film": {"formula": "BaTiF6", "space_group": "R-3m", "lattice_lengths_A": [7.346, 7.346, 7.177], "face": "(01-12)", "cells_in_the_ending": 1, "outer_planes_before_relaxing": "F, F₂ at 1.1 Å, BaTi at 1.7 Å, F₂ at 2.3 Å", "on_the_relaxed_bare_face": "each element's outermost atom lies at a depth of 0.0 Å for F, 1.5 Å for Ti and 1.9 Å for Ba", "note": "The lattice lengths are the unstrained crystal's, and the bare levels the strained film's.", "hse06_gap_eV": 6.64, "r2scan_rvv10_gap_without_spin_orbit_coupling_eV": 4.98, "spin_orbit_coupling_included": true, "bare_ionisation_energy_eV": 10.35, "bare_electron_affinity_eV": 3.71}, "fit": "3 cells of BaTiF₆(01-12) on 2 of CdSnAs₂(110), with [2-201] along [1-10], in 103.8 Å² and 232 atoms; the film is strained by +1.4% and −4.6% in the plane and +1.1% along its normal", "values": {"valence_offset_eV": -5.8, "conduction_offset_eV": 0.65, "work_of_separation_J_per_m2": 0.3, "shortest_distance_across_A": 2.34, "interface_dipole_eV": -0.55, "alignment": "straddling (type I), with the lower conduction edge in CdSnAs₂ and the higher valence edge in CdSnAs₂"}, "standard_errors": {}, "definitions": {"valence_offset_eV": "The film's valence edge less the substrate's.", "conduction_offset_eV": "The film's conduction edge less the substrate's.", "work_of_separation_J_per_m2": "The energy to part the interface into two relaxed slabs, with the film still strained.", "shortest_distance_across_A": "The shortest distance between an atom of the substrate and one of the film.", "interface_dipole_eV": "How far joining raises the film's levels against the substrate's, from where a common vacuum level puts them."}, "search": ["the learned potential PET-MAD, with D3's dispersion, relaxed 32 placings, and has a work of separation of 0.38 J/m² for this one", "CdSnAs₂ ends, before relaxing and in one cell of its face, in CdSnAs₂, CdSnAs₂ at 2.2 Å", "BaTiF₆ ends, before relaxing and in one cell of its face, in F, F₂ at 1.1 Å, BaTi at 1.7 Å, F₂ at 2.3 Å"], "other_endings": [], "bonding": "shortest distance across 2.34 Å (F–Sn, the film's atom first); contacts within 1.17 times their covalent radii and 0.7 Å of both atoms' shortest: Ba–As 1.9 per nm² at 3.33–3.55 Å", "structure": {"cell_A": [[5.067, 7.018, 0.0], [-9.72, 7.018, 0.0], [0.0, 0.0, 56.0]], "symbols": "As Cd Sn As As Cd Sn As As Cd Sn As As Cd Sn As As Cd Sn As As Cd Sn As As Cd Sn As As Cd Sn As As Cd Sn As As Cd Sn As As Cd Sn As As Cd Sn As As Cd Sn As As Cd Sn As As Cd Sn As As Cd Sn As As Cd Sn As As Cd Sn As As Cd Sn As As Cd Sn As As Cd Sn As As Cd Sn As F F F Ba Ti F F F F F F Ba Ti F F F F F F Ba Ti F F F F F F Ba Ti F F F F F F Ba Ti F F F F F F Ba Ti F F F F F F Ba Ti F F F F F F Ba Ti F F F F F F Ba Ti F F F F F F Ba Ti F F F F F F Ba Ti F F F F F F Ba Ti F F F F F F Ba Ti F F F F F F Ba Ti F F F F F F Ba Ti F F F F F F Ba Ti F F F F F F Ba Ti F F F F F F Ba Ti F F F", "substrate_atoms": 88, "positions_from_the_learned_potential_A": [[2.46, 6.3, 6.51], [2.22, 3.85, 7.36], [-2.75, 7.2, 7.37], [-0.15, 2.71, 6.78], [-1.07, 6.18, 9.06], [1.46, 6.98, 8.89], [-1.19, 3.55, 9.02], [-5.97, 9.63, 9.1], [0.03, 2.66, 11.19], [-2.34, 7.03, 11.24], [2.51, 3.5, 11.22], [2.56, 6.13, 11.2], [-5.98, 9.63, 13.35], [-1.16, 3.51, 13.37], [1.37, 7.02, 13.37], [-1.1, 6.16, 13.39], [2.6, 6.16, 15.52], [-7.19, 10.53, 15.54], [-2.33, 7.02, 15.54], [0.04, 2.62, 15.56], [-1.12, 6.13, 17.68], [1.37, 7.02, 17.7], [-1.16, 3.51, 17.7], [-5.96, 9.67, 17.72], [0.06, 2.65, 19.85], [-2.33, 7.02, 19.87], [-7.19, 10.53, 19.87], [2.57, 6.13, 19.89], [-5.98, 9.63, 22.01], [-1.16, 3.51, 22.03], [1.37, 7.02, 22.03], [-1.1, 6.16, 22.05], [2.61, 6.14, 24.21], [-7.11, 10.5, 24.25], [-2.34, 7.09, 24.17], [0.11, 2.61, 24.11], [-1.05, 6.15, 26.23], [1.5, 6.91, 26.55], [-1.19, 3.55, 26.17], [-6.0, 9.58, 26.46], [-0.28, 2.93, 28.47], [4.59, 7.32, 28.19], [2.18, 3.74, 28.24], [2.32, 6.18, 28.96], [-4.93, 6.3, 6.51], [-5.17, 3.85, 7.36], [4.64, 7.2, 7.37], [-2.48, 9.73, 6.78], [-8.47, 6.18, 9.06], [-5.93, 6.98, 8.89], [-3.52, 10.57, 9.02], [1.42, 9.63, 9.1], [-2.3, 9.68, 11.19], [-0.01, 0.01, 11.24], [0.19, 10.52, 11.22], [-4.84, 6.13, 11.2], [1.41, 9.63, 13.35], [-3.49, 10.53, 13.37], [-6.02, 7.02, 13.37], [-8.49, 6.16, 13.39], [-4.8, 6.16, 15.52], [-4.86, 3.51, 15.54], [-9.72, 7.02, 15.54], [-2.29, 9.63, 15.56], [-3.45, 13.14, 17.68], [-6.02, 7.02, 17.7], [-3.49, 10.53, 17.7], [-3.63, 2.65, 17.72], [-2.26, 9.67, 19.85], [-4.65, 14.04, 19.87], [-4.86, 3.51, 19.87], [-4.82, 6.13, 19.89], [1.41, 9.63, 22.01], [-3.49, 10.53, 22.03], [-6.02, 7.02, 22.03], [-8.49, 6.16, 22.05], [-4.83, 6.2, 24.24], [-4.92, 3.55, 24.14], [-9.7, 7.01, 24.21], [-2.34, 9.71, 24.2], [-8.55, 6.18, 26.42], [-5.99, 6.9, 26.6], [-3.54, 10.56, 26.41], [1.47, 9.54, 26.17], [-2.27, 9.69, 28.48], [-2.7, 7.14, 28.0], [-4.94, 3.59, 28.11], [-4.89, 6.04, 28.83], [-3.83, 5.58, 49.49], [-0.91, 4.25, 48.42], [4.1, 7.12, 48.51], [-2.37, 2.16, 47.57], [-4.74, 5.67, 47.96], [1.47, 6.92, 47.23], [-3.54, 4.41, 47.14], [0.27, 9.15, 46.28], [-5.52, 5.76, 46.22], [3.21, 7.98, 45.15], [-1.76, 3.49, 45.22], [-3.04, 5.72, 44.71], [-0.46, 9.22, 44.54], [-4.28, 3.46, 43.98], [0.73, 7.95, 43.92], [-5.46, 5.73, 43.14], [-1.36, 2.24, 42.86], [-2.5, 4.48, 42.03], [2.5, 7.02, 42.06], [1.28, 9.25, 41.42], [-1.25, 5.74, 41.42], [-0.0, 7.0, 40.81], [-5.0, 4.46, 40.78], [-1.28, 2.22, 39.98], [-1.97, 5.75, 39.7], [1.82, 7.99, 38.87], [-3.18, 3.51, 38.9], [-4.39, 5.74, 38.26], [-2.0, 2.23, 38.26], [-0.61, 10.51, 37.65], [-0.68, 7.97, 37.62], [-1.89, 5.73, 36.82], [-2.72, 2.24, 36.54], [-3.76, 4.42, 35.66], [1.03, 7.0, 35.68], [-0.15, 9.28, 35.08], [-2.58, 5.72, 35.11], [3.37, 7.12, 34.45], [-1.28, 4.51, 34.45], [-2.72, 2.38, 33.37], [-3.28, 5.59, 33.36], [0.7, 7.8, 31.96], [0.16, 10.21, 32.42], [-0.81, 5.73, 32.01], [1.68, 9.37, 31.65], [-2.67, 4.01, 31.2], [3.07, 8.33, 31.09], [0.86, 9.49, 29.86], [-3.69, 12.6, 49.49], [-5.84, 4.25, 48.42], [-0.83, 7.12, 48.51], [-2.23, 9.18, 47.57], [-4.6, 12.69, 47.96], [-3.46, 6.92, 47.23], [-3.41, 11.43, 47.14], [-4.66, 9.15, 46.28], [-5.38, 12.78, 46.22], [-1.72, 7.98, 45.15], [-1.62, 10.51, 45.22], [-2.9, 12.73, 44.71], [-5.39, 9.22, 44.54], [-4.14, 10.47, 43.98], [-4.2, 7.95, 43.92], [-5.32, 12.75, 43.14], [-1.22, 9.26, 42.86], [-2.36, 11.5, 42.03], [-2.43, 7.02, 42.06], [-3.64, 9.25, 41.42], [-6.18, 5.74, 41.42], [-4.93, 7.0, 40.81], [-4.86, 11.48, 40.78], [-1.14, 9.24, 39.98], [-6.9, 5.75, 39.7], [-3.11, 7.99, 38.87], [-3.04, 10.53, 38.9], [-4.26, 12.76, 38.26], [-1.86, 9.25, 38.26], [-5.54, 10.51, 37.65], [-5.61, 7.97, 37.62], [-6.82, 5.73, 36.82], [-2.58, 9.26, 36.54], [-3.67, 11.48, 35.71], [-3.85, 6.96, 35.63], [-4.99, 9.28, 35.09], [-7.56, 5.77, 35.13], [-1.42, 7.03, 34.4], [-6.21, 4.62, 34.54], [-2.58, 9.45, 33.61], [-3.2, 12.69, 33.38], [-4.42, 7.96, 32.77], [-4.74, 10.5, 32.51], [-5.64, 5.66, 32.12], [-3.38, 9.29, 31.88], [-2.42, 10.79, 31.35], [-2.16, 7.97, 31.36], [-4.37, 9.07, 30.39], [1.1, 5.58, 49.49], [-5.7, 11.27, 48.42], [-5.76, 7.12, 48.51], [-7.16, 9.18, 47.57], [0.19, 5.67, 47.96], [-8.39, 6.92, 47.23], [1.38, 4.41, 47.14], [0.13, 2.13, 46.28], [-0.59, 5.76, 46.22], [-6.65, 7.98, 45.15], [-6.55, 10.51, 45.22], [1.89, 5.72, 44.71], [-0.6, 2.2, 44.54], [0.65, 3.46, 43.98], [0.59, 0.93, 43.92], [-0.53, 5.73, 43.14], [-6.15, 9.26, 42.86], [2.43, 4.48, 42.03], [-7.36, 7.02, 42.06], [1.15, 2.23, 41.42], [3.68, 5.74, 41.42], [4.93, 7.0, 40.81], [-0.07, 4.46, 40.78], [-6.07, 9.24, 39.98], [2.96, 5.75, 39.7], [-8.04, 7.99, 38.87], [1.75, 3.51, 38.9], [0.54, 5.74, 38.26], [-6.79, 9.25, 38.26], [-0.75, 3.49, 37.65], [-0.82, 0.96, 37.62], [3.04, 5.73, 36.82], [-7.51, 9.26, 36.54], [1.1, 4.47, 35.72], [-8.86, 6.96, 35.73], [-0.22, 2.25, 35.22], [2.29, 5.75, 35.14], [-6.52, 7.18, 34.51], [-6.12, 11.61, 34.52], [-7.51, 9.69, 33.17], [1.57, 5.62, 33.37], [0.32, 1.07, 32.92], [0.22, 3.34, 31.62], [4.15, 5.91, 32.1], [-8.26, 8.96, 31.68], [-7.31, 9.96, 30.32], [-6.89, 7.76, 31.58], [-9.12, 7.73, 30.49]], "relaxed_positions_A": [[2.46, 6.3, 6.51], [2.22, 3.85, 7.36], [-2.75, 7.2, 7.37], [-0.15, 2.71, 6.78], [-1.07, 6.18, 9.06], [1.46, 6.98, 8.89], [-1.19, 3.55, 9.02], [-5.97, 9.63, 9.1], [0.03, 2.66, 11.19], [-2.34, 7.03, 11.24], [2.51, 3.5, 11.22], [2.56, 6.13, 11.2], [-5.98, 9.63, 13.35], [-1.16, 3.51, 13.37], [1.37, 7.02, 13.37], [-1.1, 6.16, 13.39], [2.6, 6.16, 15.52], [-7.19, 10.53, 15.54], [-2.33, 7.02, 15.54], [0.04, 2.62, 15.56], [-1.12, 6.13, 17.68], [1.37, 7.02, 17.7], [-1.16, 3.51, 17.7], [-5.96, 9.67, 17.72], [0.06, 2.65, 19.85], [-2.33, 7.02, 19.87], [-7.19, 10.53, 19.87], [2.57, 6.13, 19.89], [-5.98, 9.63, 22.01], [-1.16, 3.51, 22.03], [1.37, 7.02, 22.03], [-1.1, 6.16, 22.05], [2.62, 6.15, 24.2], [-7.12, 10.51, 24.24], [-2.33, 7.09, 24.16], [0.1, 2.62, 24.15], [-1.06, 6.18, 26.25], [1.5, 6.9, 26.52], [-1.19, 3.57, 26.2], [-5.97, 9.57, 26.48], [-0.26, 2.94, 28.53], [4.58, 7.33, 28.15], [2.19, 3.74, 28.2], [2.33, 6.17, 28.97], [-4.93, 6.3, 6.51], [-5.17, 3.85, 7.36], [4.64, 7.2, 7.37], [-2.48, 9.73, 6.78], [-8.47, 6.18, 9.06], [-5.93, 6.98, 8.89], [-3.52, 10.57, 9.02], [1.42, 9.63, 9.1], [-2.3, 9.68, 11.19], [-0.01, 0.01, 11.24], [0.19, 10.52, 11.22], [-4.84, 6.13, 11.2], [1.41, 9.63, 13.35], [-3.49, 10.53, 13.37], [-6.02, 7.02, 13.37], [-8.49, 6.16, 13.39], [-4.8, 6.16, 15.52], [-4.86, 3.51, 15.54], [-9.72, 7.02, 15.54], [-2.29, 9.63, 15.56], [-3.45, 13.14, 17.68], [-6.02, 7.02, 17.7], [-3.49, 10.53, 17.7], [-3.63, 2.65, 17.72], [-2.26, 9.67, 19.85], [-4.65, 14.04, 19.87], [-4.86, 3.51, 19.87], [-4.82, 6.13, 19.89], [1.41, 9.63, 22.01], [-3.49, 10.53, 22.03], [-6.02, 7.02, 22.03], [-8.49, 6.16, 22.05], [-4.81, 6.21, 24.23], [-4.92, 3.56, 24.13], [-9.69, 7.03, 24.2], [-2.34, 9.7, 24.21], [-8.55, 6.19, 26.41], [-5.98, 6.89, 26.58], [-3.52, 10.57, 26.4], [1.49, 9.54, 26.19], [-2.26, 9.78, 28.53], [-2.68, 7.22, 28.02], [-4.93, 3.62, 28.07], [-4.84, 6.05, 28.83], [-3.83, 5.57, 49.45], [-0.91, 4.24, 48.37], [4.1, 7.12, 48.46], [-2.37, 2.15, 47.53], [-4.73, 5.66, 47.91], [1.47, 6.91, 47.18], [-3.54, 4.4, 47.09], [0.27, 9.14, 46.23], [-5.52, 5.75, 46.17], [3.21, 7.97, 45.1], [-1.76, 3.48, 45.17], [-3.03, 5.71, 44.66], [-0.46, 9.21, 44.49], [-4.28, 3.45, 43.93], [0.73, 7.94, 43.88], [-5.46, 5.72, 43.1], [-1.36, 2.23, 42.81], [-2.5, 4.47, 41.98], [2.5, 7.01, 42.02], [1.28, 9.24, 41.37], [-1.25, 5.73, 41.37], [-0.0, 6.99, 40.76], [-5.0, 4.46, 40.73], [-1.28, 2.22, 39.94], [-1.97, 5.74, 39.65], [1.82, 7.98, 38.82], [-3.18, 3.5, 38.86], [-4.39, 5.73, 38.21], [-2.0, 2.22, 38.21], [-0.61, 10.5, 37.6], [-0.68, 7.96, 37.57], [-1.89, 5.72, 36.78], [-2.72, 2.23, 36.49], [-3.77, 4.43, 35.66], [1.02, 6.98, 35.67], [-0.13, 9.27, 34.97], [-2.59, 5.73, 35.05], [3.33, 7.12, 34.41], [-1.27, 4.54, 34.41], [-2.75, 2.43, 33.41], [-3.31, 5.57, 33.33], [0.72, 7.8, 32.1], [0.14, 10.21, 32.41], [-0.79, 5.72, 31.88], [1.68, 9.36, 31.66], [-2.68, 4.0, 31.24], [3.1, 8.31, 31.19], [0.89, 9.43, 29.92], [-3.69, 12.59, 49.45], [-5.84, 4.24, 48.37], [-0.83, 7.12, 48.46], [-2.23, 9.17, 47.53], [-4.6, 12.68, 47.91], [-3.46, 6.91, 47.18], [-3.41, 11.42, 47.09], [-4.66, 9.14, 46.23], [-5.38, 12.77, 46.17], [-1.72, 7.97, 45.1], [-1.62, 10.5, 45.17], [-2.9, 12.73, 44.66], [-5.39, 9.21, 44.49], [-4.14, 10.46, 43.93], [-4.2, 7.94, 43.88], [-5.32, 12.74, 43.1], [-1.22, 9.25, 42.81], [-2.36, 11.49, 41.98], [-2.43, 7.01, 42.02], [-3.64, 9.24, 41.37], [-6.18, 5.73, 41.37], [-4.93, 6.99, 40.76], [-4.86, 11.47, 40.73], [-1.14, 9.23, 39.94], [-6.9, 5.74, 39.65], [-3.11, 7.98, 38.82], [-3.04, 10.52, 38.86], [-4.26, 12.75, 38.21], [-1.86, 9.24, 38.21], [-5.54, 10.5, 37.6], [-5.61, 7.96, 37.57], [-6.82, 5.72, 36.78], [-2.58, 9.25, 36.49], [-3.68, 11.47, 35.72], [-3.85, 6.96, 35.62], [-5.01, 9.28, 35.02], [-7.58, 5.76, 35.08], [-1.44, 7.04, 34.36], [-6.21, 4.61, 34.5], [-2.6, 9.45, 33.64], [-3.22, 12.64, 33.36], [-4.38, 7.92, 32.78], [-4.76, 10.45, 32.54], [-5.64, 5.65, 32.04], [-3.38, 9.28, 31.89], [-2.45, 10.8, 31.4], [-2.12, 7.98, 31.4], [-4.38, 9.04, 30.42], [1.1, 5.57, 49.45], [-5.7, 11.26, 48.37], [-5.76, 7.12, 48.46], [-7.16, 9.17, 47.53], [0.19, 5.66, 47.91], [-8.38, 6.91, 47.18], [1.39, 4.4, 47.09], [0.13, 2.12, 46.23], [-0.59, 5.75, 46.17], [-6.65, 7.97, 45.1], [-6.55, 10.5, 45.17], [1.89, 5.71, 44.66], [-0.6, 2.19, 44.49], [0.65, 3.45, 43.93], [0.59, 0.92, 43.88], [-0.53, 5.72, 43.1], [-6.15, 9.25, 42.81], [2.43, 4.47, 41.98], [-7.36, 7.01, 42.02], [1.15, 2.22, 41.37], [3.68, 5.73, 41.37], [4.93, 6.99, 40.76], [-0.07, 4.46, 40.73], [-6.07, 9.23, 39.94], [2.96, 5.74, 39.65], [-8.04, 7.98, 38.82], [1.75, 3.5, 38.86], [0.54, 5.73, 38.21], [-6.79, 9.24, 38.21], [-0.75, 3.48, 37.6], [-0.82, 0.95, 37.57], [3.04, 5.72, 36.78], [-7.51, 9.25, 36.49], [1.1, 4.46, 35.73], [-8.87, 6.95, 35.71], [-0.24, 2.25, 35.1], [2.28, 5.74, 35.08], [-6.53, 7.17, 34.49], [-6.1, 11.63, 34.49], [-7.57, 9.66, 33.3], [1.54, 5.56, 33.34], [0.34, 0.96, 32.94], [0.15, 3.29, 31.8], [4.15, 5.87, 32.0], [-8.26, 8.96, 31.73], [-7.34, 10.01, 30.47], [-6.85, 7.8, 31.71], [-9.06, 7.74, 30.53]], "largest_force_eV_per_A": 0.043}, "notes_on_the_results": {"warnings": ["r²SCAN inverts CdSnAs₂'s bands, at least with spin–orbit coupling, so its shifts are those of its p and s levels at Γ, which were told apart once beforehand. Its edges are less sure for that.", "The joined cell has rearranged, moving an atom of F in BaTiF₆ by 1.6 Å, and another search could end elsewhere."]}, "run_times": ["structure search with the learned potential PET-MAD and D3 (232 atoms): 544 s on 16 vCPUs (AMD EPYC).", "r²SCAN+rVV10 potentials and edges of a bulk crystal in our DFT code, 2 runs (8 atoms): 5 to 7 s each on 16 vCPUs (AMD EPYC).", "HSE06 band edges of a bulk crystal in our DFT code, 2 runs (8 atoms): 7 to 13 s each on 16 vCPUs (AMD EPYC).", "r²SCAN+rVV10 relaxation of a slab in our DFT code, 3 runs (88 to 232 atoms): 138 to 1,356 s each on 16 vCPUs (AMD EPYC, Intel Xeon).", "r²SCAN+rVV10 single point of a slab in our DFT code (232 atoms): 546 s on 60 vCPUs (Intel Xeon).", "r²SCAN+rVV10 single point of a slab in our DFT code, 2 runs (88 to 144 atoms): 104 to 107 s each on 16 vCPUs (AMD EPYC)."]}